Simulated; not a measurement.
{"material": "amorphous Ge₁₁Si₁₀Te₇₉", "family": "chalcogenide glasses", "design": {"Ge": 11, "As": 0, "Sb": 0, "Si": 10, "Ga": 0, "chalcogens": {"Te": 100}}, "nominal_atomic_percent": {"Ge": 11, "Si": 10, "Te": 79.0}, "method": "One small cell of this glass, which a learned potential quenched from the melt. r²SCAN-D3 in the DFT code relaxed the atoms without spin, in a cell whose volume the potential had set, and HSE06 was run on the result. A gap lies between a cell's highest filled and lowest empty levels at Γ. The gap without tail states leaves about four orbitals per hundred atoms out of each band. The formation energy is from the elements' crystals, with no correction. The quench is many orders of magnitude faster than any real melt's, and the glass has no hydrogen or pores, so a deposited film may be denser or lighter. This composition may crystallise or unmix when it is really melted. In tests r²SCAN-D3 lowered the potential's resting cells by 20 to 75 meV/atom, so the potential's structures are approximate.", "check_against_measurements": "None of these values has been checked against measurements.", "atoms_in_the_cell": {"Ge": 9, "Si": 8, "Te": 64}, "shows_crystalline_order": false, "formation_energy_ev_per_atom": 0.071, "r2scan_gap_ev": 0.161, "r2scan_gap_without_tail_states_ev": 0.986, "hse06_gap_ev": 0.256, "hse06_gap_without_tail_states_ev": 1.302, "relaxation": {"converged": true, "steps": 21, "energy_change_ev": -3.243, "largest_force_left_ev_per_angstrom": 0.043}, "structure_from_the_learned_potential": {"cubic_cell_side_angstrom": 14.307, "positions_angstrom": {"Ge": [[3.4, 14.093, 9.865], [10.191, 12.985, 13.865], [10.128, 1.567, 3.267], [2.59, 3.206, 4.017], [5.807, 3.178, 6.594], [13.955, 0.683, 4.888], [9.043, 7.501, 3.772], [10.083, 0.934, 0.803], [9.582, 9.115, 7.094]], "Si": [[11.28, 11.762, 9.09], [7.831, 1.456, 4.046], [6.468, 3.175, 3.092], [6.177, 2.363, 10.427], [0.504, 12.141, 8.943], [8.944, 9.272, 0.976], [1.149, 6.736, 5.672], [12.343, 6.329, 6.588]], "Te": [[10.215, 9.783, 4.701], [2.006, 9.107, 2.166], [10.609, 4.546, 6.135], [3.275, 2.292, 6.381], [2.603, 5.846, 3.822], [7.592, 4.221, 1.076], [6.993, 8.734, 2.476], [6.28, 5.019, 4.784], [9.812, 11.515, 1.705], [11.515, 7.914, 8.4], [13.858, 5.74, 0.856], [2.693, 12.687, 11.945], [3.425, 11.457, 1.72], [4.399, 2.603, 12.231], [11.79, 10.143, 10.958], [5.819, 4.37, 8.917], [1.561, 10.461, 10.538], [4.294, 2.173, 2.289], [8.365, 9.159, 12.841], [13.471, 7.479, 13.048], [0.153, 5.115, 7.396], [0.628, 7.665, 9.49], [0.827, 9.525, 13.962], [11.142, 3.168, 14.177], [4.035, 7.735, 12.115], [6.319, 12.915, 13.901], [13.964, 14.069, 10.381], [1.12, 12.829, 4.385], [7.513, 7.642, 9.828], [2.447, 2.211, 10.303], [8.937, 11.381, 8.242], [13.458, 11.787, 2.789], [5.256, 9.219, 9.913], [7.937, 6.428, 12.721], [9.71, 3.963, 9.407], [8.446, 2.603, 11.536], [5.974, 0.027, 9.462], [5.015, 10.388, 14.032], [13.427, 13.884, 0.943], [7.502, 1.531, 0.213], [10.608, 7.491, 1.53], [0.25, 2.443, 3.057], [7.535, 7.5, 7.001], [10.968, 4.061, 3.421], [11.356, 5.404, 11.175], [13.568, 3.799, 10.719], [13.31, 7.617, 4.65], [3.771, 6.185, 0.359], [1.777, 4.41, 14.13], [11.267, 14.198, 9.719], [5.128, 13.116, 5.387], [4.262, 9.071, 4.856], [5.933, 10.667, 6.44], [2.514, 12.944, 7.655], [7.13, 13.396, 3.495], [8.319, 12.514, 12.062], [7.973, 1.65, 6.543], [2.6, 6.02, 10.476], [11.382, 0.08, 4.991], [0.259, 1.596, 7.214], [2.43, 8.515, 6.928], [12.519, 12.023, 13.128], [13.059, 11.416, 7.288], [13.342, 2.066, 12.951]]}}, "structure_relaxed_by_dft": {"cubic_cell_side_angstrom": 14.307, "positions_angstrom": {"Ge": [[3.376, 14.095, 9.993], [10.211, 12.898, 13.807], [10.074, 1.421, 3.187], [2.329, 3.024, 4.224], [5.63, 2.597, 6.7], [13.828, 0.466, 4.868], [9.432, 7.583, 3.607], [10.176, 0.851, 0.711], [9.407, 9.167, 7.024]], "Si": [[11.234, 11.662, 9.229], [7.813, 1.314, 4.076], [6.261, 3.01, 3.333], [6.185, 2.293, 10.56], [0.392, 12.136, 9.179], [9.083, 9.329, 1.049], [1.128, 6.749, 5.447], [12.225, 6.747, 6.047]], "Te": [[10.372, 9.765, 4.716], [2.346, 8.861, 1.971], [10.082, 5.456, 5.251], [2.465, 2.182, 6.719], [2.597, 5.626, 3.705], [7.17, 4.21, 1.254], [7.134, 8.481, 2.491], [6.079, 4.759, 5.073], [9.648, 11.707, 1.769], [11.304, 7.778, 8.171], [0.667, 6.28, 1.12], [2.47, 12.937, 12.116], [3.465, 11.466, 1.699], [4.447, 2.227, 12.425], [11.528, 9.929, 11.0], [5.875, 4.141, 8.9], [1.569, 10.404, 10.753], [4.102, 1.791, 2.759], [8.328, 9.368, 12.959], [13.872, 7.766, 13.253], [14.03, 5.135, 6.805], [0.298, 7.938, 9.777], [1.172, 9.956, 13.917], [11.277, 3.116, 14.171], [3.89, 7.849, 11.854], [6.182, 12.844, 13.778], [13.904, 13.924, 10.8], [1.038, 12.643, 4.356], [7.561, 7.337, 9.811], [2.509, 2.237, 10.474], [8.943, 11.446, 8.177], [13.387, 11.667, 2.728], [5.662, 9.332, 10.33], [8.105, 6.622, 12.794], [9.348, 4.462, 9.457], [8.423, 2.849, 11.643], [5.928, 0.024, 9.409], [5.538, 10.174, 0.203], [13.292, 13.708, 0.883], [7.478, 1.592, 0.231], [10.934, 7.656, 1.436], [0.09, 2.337, 3.132], [7.261, 7.758, 6.947], [10.88, 3.964, 2.889], [11.468, 5.362, 11.06], [13.548, 3.683, 10.722], [13.571, 8.114, 4.384], [5.215, 5.917, 13.726], [2.524, 4.845, 13.95], [11.18, 14.072, 9.927], [4.92, 13.229, 5.379], [4.279, 8.941, 4.781], [5.753, 10.748, 6.292], [2.458, 12.859, 7.907], [6.94, 13.304, 3.503], [8.267, 12.846, 12.013], [8.165, 1.615, 6.527], [2.485, 6.262, 9.993], [11.286, 14.233, 4.963], [14.078, 1.506, 7.209], [2.589, 8.231, 6.896], [12.461, 11.636, 13.241], [13.05, 11.455, 7.434], [13.753, 2.41, 13.304]]}}, "run_times": ["a learned potential's quench at 0.5 K/ps in LAMMPS, 4 melts to a run, 4 runs (400 atoms): 4,517 to 6,653 s each on 4 vCPUs (AMD EPYC, Intel Xeon).", "a learned potential's quench of 6 small cells in LAMMPS (81 atoms): 296 s on 4 vCPUs (AMD EPYC).", "r²SCAN-D3 relaxation, 6 runs (81 atoms): 130 to 571 s each on 16 vCPUs (AMD EPYC).", "r²SCAN-D3 single point, 6 runs (81 atoms): 11 to 19 s each on 16 vCPUs (AMD EPYC).", "HSE06 single point, 6 runs (81 atoms): 30 to 62 s each on 16 vCPUs (AMD EPYC, Intel Xeon)."]}